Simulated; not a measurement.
{"material": "amorphous Si₉₀Y₁₀ oxide", "family": "silicate, aluminate and oxynitride glasses", "design": {"Al": 0, "Mg": 0, "Sr": 0, "La": 0, "Y": 10, "Sc": 0, "Ta": 0, "Ti": 0, "nitrogen": 0}, "nominal_atomic_percent": {"Si": 30.51, "Y": 3.39, "O": 66.1}, "method": "One small cell of this glass, which a learned potential quenched from the melt. r²SCAN in the DFT code relaxed the atoms without spin, in a cell whose volume the potential had set, and HSE06 was run on the result. A gap lies between a cell's highest filled and lowest empty levels at Γ, so tail and defect states count. The formation energy is from the elements' crystals and O₂ and N₂ molecules, with no correction. The quench is many orders of magnitude faster than any real melt's, and the glass has no hydrogen or pores, so a deposited film may be denser or lighter. This composition may crystallise or unmix when it is really melted.", "check_against_measurements": "None of these values has been checked against measurements.", "atoms_in_the_cell": {"O": 53, "Si": 25, "Y": 2}, "shows_crystalline_order": false, "formation_energy_ev_per_atom": -2.957, "r2scan_gap_ev": 5.4, "hse06_gap_ev": 6.465, "relaxation": {"converged": true, "steps": 5, "energy_change_ev": -0.071, "largest_force_left_ev_per_angstrom": 0.061}, "structure_from_the_learned_potential": {"cubic_cell_side_angstrom": 10.623, "positions_angstrom": {"O": [[7.804, 1.396, 1.814], [3.837, 7.117, 9.014], [1.834, 6.035, 10.4], [6.445, 6.147, 3.43], [1.532, 4.816, 4.946], [6.343, 2.442, 9.763], [6.932, 1.44, 7.48], [9.757, 3.509, 5.433], [7.423, 4.623, 5.504], [7.064, 6.391, 9.845], [8.345, 3.786, 0.75], [1.494, 0.915, 3.499], [5.539, 6.603, 5.591], [8.777, 9.483, 1.717], [9.428, 0.47, 3.662], [7.721, 9.929, 6.049], [0.67, 0.974, 8.383], [0.301, 0.923, 5.807], [3.469, 9.542, 9.943], [9.753, 8.308, 6.745], [4.222, 0.346, 3.398], [10.109, 5.146, 10.085], [3.079, 1.981, 1.709], [6.048, 3.543, 1.79], [10.423, 2.432, 10.361], [3.008, 9.476, 5.196], [8.675, 0.898, 9.232], [0.505, 9.296, 4.479], [1.203, 3.142, 6.925], [7.483, 1.897, 5.127], [8.429, 8.676, 9.868], [7.387, 7.778, 7.621], [3.584, 7.533, 1.01], [4.24, 5.101, 0.148], [3.873, 5.68, 3.757], [0.329, 7.285, 8.755], [6.837, 10.197, 3.384], [5.128, 9.6, 1.414], [1.947, 4.952, 2.354], [8.487, 3.43, 8.812], [8.051, 7.317, 5.182], [5.863, 8.754, 9.387], [10.395, 7.63, 0.605], [8.282, 3.515, 3.303], [4.143, 9.326, 7.449], [5.272, 0.342, 5.798], [10.566, 5.62, 6.806], [2.803, 0.959, 6.765], [1.566, 7.709, 6.445], [2.523, 9.92, 1.738], [10.486, 10.251, 10.51], [1.909, 7.269, 3.92], [4.868, 8.351, 3.653]], "Si": [[1.268, 1.502, 6.968], [8.238, 3.33, 4.902], [0.218, 7.194, 7.169], [0.438, 4.276, 6.022], [5.042, 6.801, 4.026], [2.178, 5.691, 3.734], [0.264, 0.261, 4.331], [3.818, 10.385, 6.285], [8.226, 0.056, 2.65], [1.769, 8.454, 5.016], [8.193, 8.411, 6.396], [9.44, 3.704, 10.146], [0.333, 6.525, 10.162], [9.531, 9.005, 0.364], [3.376, 6.44, 10.434], [7.558, 2.986, 1.979], [7.01, 6.099, 5.003], [2.816, 0.678, 2.581], [4.348, 8.675, 8.881], [7.55, 2.006, 8.832], [5.306, 9.805, 3.017], [7.202, 7.852, 9.23], [6.849, 0.698, 6.066], [10.255, 0.963, 9.621], [3.653, 9.158, 0.878]], "Y": [[6.32, 4.502, 10.32], [3.804, 3.896, 1.978]]}}, "structure_relaxed_by_dft": {"cubic_cell_side_angstrom": 10.623, "positions_angstrom": {"O": [[7.821, 1.412, 1.828], [3.839, 7.131, 9.014], [1.829, 5.988, 10.374], [6.461, 6.112, 3.456], [1.52, 4.875, 4.948], [6.322, 2.417, 9.778], [6.952, 1.439, 7.503], [9.78, 3.506, 5.38], [7.464, 4.632, 5.544], [7.061, 6.397, 9.807], [8.35, 3.79, 0.759], [1.515, 0.888, 3.544], [5.549, 6.572, 5.61], [8.79, 9.506, 1.67], [9.437, 0.452, 3.655], [7.728, 9.946, 6.036], [0.656, 1.002, 8.373], [0.284, 0.93, 5.813], [3.456, 9.552, 9.943], [9.751, 8.313, 6.755], [4.236, 0.31, 3.395], [10.086, 5.158, 10.08], [3.067, 1.97, 1.748], [6.042, 3.545, 1.769], [10.438, 2.439, 10.375], [2.988, 9.49, 5.232], [8.675, 0.894, 9.286], [0.485, 9.277, 4.511], [1.199, 3.158, 6.906], [7.484, 1.91, 5.139], [8.463, 8.673, 9.824], [7.353, 7.809, 7.6], [3.517, 7.533, 0.987], [4.233, 5.11, 0.138], [3.88, 5.672, 3.753], [0.344, 7.281, 8.74], [6.854, 10.154, 3.336], [5.105, 9.566, 1.41], [1.935, 4.95, 2.376], [8.476, 3.417, 8.849], [8.049, 7.329, 5.175], [5.867, 8.767, 9.414], [10.426, 7.642, 0.586], [8.244, 3.548, 3.31], [4.152, 9.338, 7.463], [5.27, 0.367, 5.831], [10.508, 5.608, 6.802], [2.794, 0.979, 6.767], [1.56, 7.652, 6.417], [2.508, 9.916, 1.747], [10.528, 10.252, 10.491], [1.964, 7.311, 3.885], [4.901, 8.318, 3.67]], "Si": [[1.258, 1.52, 6.964], [8.246, 3.341, 4.9], [0.204, 7.175, 7.156], [0.437, 4.294, 6.005], [5.059, 6.763, 4.046], [2.186, 5.72, 3.727], [0.265, 0.246, 4.348], [3.811, 10.402, 6.309], [8.239, 0.058, 2.627], [1.768, 8.446, 5.02], [8.191, 8.419, 6.384], [9.444, 3.704, 10.158], [0.335, 6.518, 10.152], [9.556, 9.012, 0.329], [3.363, 6.438, 10.413], [7.55, 3.002, 1.972], [7.024, 6.093, 5.023], [2.818, 0.656, 2.598], [4.349, 8.689, 8.896], [7.546, 1.989, 8.875], [5.311, 9.765, 3.003], [7.201, 7.863, 9.216], [6.855, 0.711, 6.088], [10.262, 0.973, 9.628], [3.625, 9.155, 0.872]], "Y": [[6.324, 4.496, 10.298], [3.772, 3.899, 1.947]]}}, "run_times": ["a learned potential's quench at 7 K/ps in LAMMPS, 4 melts to a run, 4 runs (399 to 401 atoms): 4,237 to 4,422 s each on 4 vCPUs (AMD EPYC).", "a learned potential's quench of 6 small cells in LAMMPS (80 atoms): 270 s on 4 vCPUs (AMD EPYC).", "r²SCAN relaxation, 6 runs (80 to 82 atoms): 22 to 120 s each on 16 vCPUs (AMD EPYC, Intel Xeon).", "r²SCAN single point, 6 runs (80 to 82 atoms): 7 to 17 s each on 16 vCPUs (AMD EPYC, Intel Xeon).", "HSE06 single point, 6 runs (80 to 82 atoms): 13 to 23 s each on 16 vCPUs (AMD EPYC)."]}